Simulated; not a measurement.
{"formula": "YCrSe3", "space_group": "Pnma", "property": "a calculation that gave no result", "of": {"calculation": "magnetocrystalline anisotropy", "settings": {"functional": "r2SCAN", "self-consistent": false}}, "method": {"name": "magnetocrystalline anisotropy, for the crystal as relaxed in r²SCAN", "program": "dft"}, "notes": ["The remaining notes are on the crystal's structure and ground state.", "r²SCAN can choose the wrong magnetic order, or give one to a crystal that really has none."], "caution": "The crystal's structure or ground state is in some doubt; see the notes after the results.", "structure": {"cell": {"a": 8.467, "b": 3.861, "c": 13.184}, "sites": [["Y", "4c", 0.0586, 0.25, 0.1744], ["Cr", "4c", 0.3313, 0.25, 0.9553], ["Se", "4c", 0.1995, 0.25, 0.7841], ["Se", "4c", 0.3472, 0.25, 0.5165], ["Se", "4c", 0.5042, 0.25, 0.1077]], "relaxed_in": "r²SCAN", "starting_structure": "a guess, made by putting other elements into another crystal's structure, and relaxing or resizing it with learned potentials"}, "ground_state": {"method": "r²SCAN", "program": "dft", "energy_above_hull_meV_per_atom": 55, "magnetic_order": "antiferromagnetic", "kind_of_order_is_decided_in_this_method": false}, "notes_on_the_results": {"notes": ["The anisotropy is not settled, since the spins' response to spin–orbit coupling comes out unstable. An unstable response may be the method's fault, or the calculated collinear order may be no minimum.", "The remaining notes are on the crystal's structure and ground state.", "The magnetic order is undecided, since the lowest states are too close to rank with confidence.", "The gap depends on the order: in r²SCAN and on the same k-points, another state, with a net moment of 3.0 μB per formula unit, has a gap that is 0.23 eV narrower.", "Without a U, the gap in r²SCAN of a compound with moments on an open d shell can be several times too narrow."]}, "run_times": {"this_calculation": ["r²SCAN single point with force-theorem magnetic anisotropy, stopped by an error, 3 runs (20 atoms, 32 k-points, spin-polarised): 64 s to 2.5 min each on 16 vCPUs (AMD EPYC), summing to 4.7 min."]}}